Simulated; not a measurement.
{"reaction": "W(CH3)5F + HF → W(CH3)4F2 + CH4", "what": "Protolysis in the gas: the F of HF takes the place of CH3 on W, and that leaves with its H.", "about": "One reaction of two uncharged molecules in the gas. The first is a precursor for atomic layer or chemical vapour deposition, a fragment of one or the product of its earlier exchanges, and the other a co-reactant, etchant, by-product or radical that it may meet. Such reactions run where doses overlap, and are only analogues of those on a surface. The reaction was listed by rule, so the same pair may react faster in another way, and its molecules may never have been made. Each is taken as a monomer, though some, such as BH3 and many of Al's, dimerise. Formulas show which atoms are joined, and no multiple bonds.", "method": {"program": "PySCF 2.15.1, in Gaussian basis sets with density fitting. Elements beyond Kr have scalar-relativistic core potentials, and lighter ones no relativity.", "search": "The learned potential OrbMol-v2 searched each molecule's shapes, conformers and spins. It sought the path from random guesses with the bonds half made, and by drawing the free molecules together, and followed each saddle down on both sides. Isomers of one complex are taken to interconvert freely.", "structures": "The lowest few forms of each molecule and the lowest path's saddles were relaxed in ωB97X-D3(BJ), in def2-TZVP with def2-SVP on C and H. So were that path's intermediates, and the reactants' complex and the deepest one where the potential binds them by over 34 kJ/mol, in one whole spin. That functional also gave the harmonic vibrations (by finite differences), the dipoles, the Mayer bond orders and the Hirshfeld charges, whose free atoms are spherical, spin-restricted Hartree–Fock ones.", "energies": "Single points on those structures in def2-TZVPD, with no counterpoise correction. ωB97M-V is the main method, and each molecule has the spin that is lowest in it. Open shells are unrestricted, and so is a singlet saddle, pair's complex or molecule with a partly filled d shell, where ωB97X-D3(BJ) finds that lower. Those states were tested for stability only in that functional, from which the others start. The d⁰ molecules of Cr, Ru and Os were tested too, unless a doubt says otherwise, but are taken as open shells only where all four functionals prefer that by 8 kJ/mol or more, since exact exchange favours it. Other singlet molecules are restricted and untested. r²SCAN has no exact exchange, and usually puts barriers too low. Spin–orbit coupling is left out, but for the levels of free O, OH and halogen atoms, which are from separate first-order PBE0 runs in our DFT code.", "CCSD(T)": "On restricted Hartree–Fock orbitals with a frozen core, in def2-TZVPP, plus MP2's change on going to def2-QZVPP. It isn't extrapolated to a complete basis. Transition metals' outer s and p shells, and the d shells of Ga to Br and In to I, are correlated in these valence bases with no counterpoise correction, which overbinds their saddles and complexes (by up to 26 kJ/mol, or 39%, in a few tests in MP2).", "thermal_terms": "Ideal gases at 1 bar, of rigid rotors with unscaled harmonic vibrations, each in one conformer. The entropy of modes under about 100 cm⁻¹ is damped by Grimme's formula. All the methods share these terms.", "rates": "Transition-state theory from the free reactants over each saddle, with Eckart's tunnelling. That is in series with their meeting, as hard spheres 5 Å across, and with the products' parting, by detailed balance with such a meeting (or for a single product, with its falling apart at kT/h). They're forward rates, in the limit of high pressure, with any complex in a steady state. An error of 10 kJ/mol changes one eightfold at 300 °C. The shared entropies' error can be tenfold too, and isn't in the spread."}, "known_errors": ["Against measurements on small molecules, ωB97M-V missed three of our five marks. Its reaction enthalpies are off by 7 kJ/mol on average (8%) in 27 cases with no transition metal, which passed, and by 20 (24%) in 14 with one, which missed. Its 16 rates of abstraction are off threefold on average, which passed. Its 12 other rates are off twentyfold, and their changes between like cases by 106%, which missed. The worst are its only two of transition metals: Ti(NMe2)4 with NH3 is ten million times too slow, for no known reason, and Fe(CO)4 with H2, which changes spin, 20,000 times too fast. Its 20 activation energies are off by 7 kJ/mol (42%), which missed. In that order CCSD(T), which lacks that Ti case, is off by 6%, 16%, elevenfold, eightfold and 21%. Four more cases have no calculated rate. Nearly all the rates are of silanes and germanes, and none is of Mo, W, Ru, Rh or Ir, nor of an exchange between centres, a silylation, an addition to an oxo or a transfer of O.", "In 47 random cases with a rate, most of them small, a separate search from other random starts gave one over ten times higher in 1 (2%), by 300,000 times, and over ten times lower in 2.", "DFT refines only the potential's lowest saddle for a stage, unless that fails. "], "molecules": {"W(CH3)5F": {"spin": "singlet", "reacting_bonds": ["W–C 2.13 Å, order 1.07"], "charges_e": ["W +0.69"], "dipole_D": 1.19, "symmetry_number": 1}, "HF": {"spin": "singlet", "reacting_bonds": ["H–F 0.93 Å, order 0.97"], "dipole_D": 1.9, "symmetry_number": 1}, "W(CH3)4F2": {"spin": "singlet", "reacting_bonds": ["W–F 1.88 Å, order 0.97"], "charges_e": ["W +0.74"], "dipole_D": 2.05, "symmetry_number": 1}, "CH4": {"spin": "singlet", "reacting_bonds": ["H–C 1.10 Å, order 1.00"], "dipole_D": 0.0, "symmetry_number": 12}}, "reaction_enthalpy_at_298_K_kJ_mol": {"ωB97M-V": -156.5, "PW6B95-D3(BJ)": -158.0, "PBE0-D3(BJ)": -150.6, "r²SCAN-D4": -168.5, "CCSD(T)": -146.9, "range": "21.6 kJ/mol, 14% of their mean size", "signs": "agree"}, "of_which_zero_point_kJ_mol": 4.8, "reaction_entropy_at_298_K_J_mol_K": -7.7, "ωB97M-V_reaction_free_energy_at_1_bar_kJ_mol": {"100 °C": -153.6, "200 °C": -152.5, "300 °C": -151.1, "400 °C": -149.6}, "paths": [{"whole_spin": "singlet", "tries": 128, "path": "The lowest found. A lower one may exist.", "stages": [{"saddle_between": "the reactants' complex and the products' complex, by descents on the potential, whose saddle is like this one", "imaginary_mode_cm-1": "794i", "enthalpy_over_the_free_reactants_at_298_K_kJ_mol": {"ωB97M-V": 15.2, "PW6B95-D3(BJ)": 13.1, "PBE0-D3(BJ)": 15.6, "r²SCAN-D4": -3.9, "range": "19.5 kJ/mol, 163% of their mean size", "signs": "differ"}, "of_which_zero_point_kJ_mol": 5.1, "entropy_at_298_K_J_mol_K": -168.8, "parting": ["W–C 2.36 Å, order 0.72", "H–F 1.11 Å, order 0.51"], "forming": ["W–F 2.27 Å, order 0.38", "H–C 1.44 Å, order 0.34"], "charge_on_the_first_reactants_atoms_e": 0.04, "structure_Å": "W 0.00 0.00 0.00; C -0.72 1.59 -1.22; H 0.15 2.28 -1.23; H -0.82 1.18 -2.24; H -1.62 2.15 -0.94; C -0.30 -1.98 -0.70; H -0.44 -1.88 -1.79; H -1.13 -2.54 -0.26; H 0.64 -2.53 -0.53; C -2.35 -0.17 0.12; H -3.08 0.66 0.23; H -2.42 -0.41 -0.95; H -2.72 -1.02 0.71; C -0.33 -1.13 1.85; H -0.45 -0.46 2.72; H 0.61 -1.70 1.98; H -1.16 -1.84 1.84; C 1.60 0.64 1.21; H 2.41 -0.11 1.19; H 1.33 0.90 2.24; H 1.96 1.54 0.68; F 1.37 -0.16 -1.29; F -0.95 1.48 1.43; H -1.68 0.80 0.93"}]}], "rates": {"°C": [100, 200, 300, 400], "log10_rate_constant_cm3_per_molecule_and_s": {"ωB97M-V": [-17.1, -16.5, -16.1, -15.8], "PW6B95-D3(BJ)": [-16.8, -16.3, -15.9, -15.6], "PBE0-D3(BJ)": [-17.2, -16.6, -16.1, -15.8], "r²SCAN-D4": [-14.5, -14.5, -14.4, -14.3], "range": [2.7, 2.1, 1.7, 1.5]}, "ωB97M-V_log10_chance_per_collision": [-7.8, -7.3, -6.9, -6.6], "ωB97M-V_limited_at_300_°C_by": "a saddle", "ωB97M-V_tunnelling_factor_at_the_highest_saddle": [1.5, 1.3, 1.2, 1.1]}, "run_times": ["search over shapes, conformers and spins, with the learned potential OrbMol-v2, 4 runs (2 to 22 atoms): 9 to 51 s each on 4 vCPUs (AMD EPYC, Intel Xeon).", "ωB97X-D3(BJ) relaxations and vibrations, and single points in four functionals, in PySCF, 2 runs (19 to 22 atoms): 1,159 to 1,370 s each on 8 vCPUs (AMD EPYC, Intel Xeon).", "ωB97X-D3(BJ) relaxations and vibrations, and single points in four functionals, in PySCF, 2 runs (2 to 5 atoms): 10 to 15 s each on 4 vCPUs (AMD EPYC).", "search for a reaction's path, with the learned potential OrbMol-v2, 2 runs (24 atoms): 509 to 1,902 s each on 16 vCPUs (AMD EPYC, Intel Xeon).", "ωB97X-D3(BJ) saddle search and vibrations, and single points in four functionals, in PySCF (24 atoms): 1,974 s on 8 vCPUs (AMD EPYC).", "CCSD(T) in a triple-zeta basis, and MP2 in that and a quadruple-zeta one, in PySCF, 2 runs (19 to 22 atoms): 7,920 to 8,420 s each on 32 vCPUs (AMD EPYC).", "CCSD(T) in a triple-zeta basis, and MP2 in that and a quadruple-zeta one, in PySCF, 2 runs (2 to 5 atoms): 4 to 7 s each on 4 vCPUs (AMD EPYC)."]}